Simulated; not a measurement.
{"series": "Adsorption of Ru(acac)3 on hydroxylated crystalline oxides", "what_changes": "the oxide", "about": "These values are gathered from the members' own records, and the series may have further members that aren't given here. A pair of members is compared in the methods that have both. The methods disagree on it if two put it in opposite orders, each by more than any stated margin, and it's otherwise too close to tell if one is within that margin. Signs are counted likewise. A percentage is null where the mean size is within the margin. Agreement between methods doesn't show that they're right.", "quantities": [{"quantity": "adsorption energy, in eV", "methods_and_checks": ["Plane-wave PAW DFT, with one adsorbate in a periodic slab's cell. A learned potential proposed the poses, r²SCAN+rVV10 relaxed the best, and the other functionals took its lowest structure, which they relaxed again on metals and left as it was elsewhere, so another form may be lower in them. Each value is for the lowest structure found in which the adsorbate stays whole, counted from the clean slab and the free adsorbate, and is negative for binding. A member that reacted in every start, or in effect in its lowest structure, is missing. Reactions weren't searched for and no barrier was calculated, so a member with no remark on a lower product may be only metastable too. Members can also differ in their cell, as each one's coverage shows, and unlike surfaces in their slab's thickness and in how fully they're ended."], "members": [{"member": "hydroxylated α-Al₂O₃(0001), with 15.3 bridging OH per nm²", "note": "0.7 per nm²; hydrogen-bonded; its class is unchecked against measurements", "r²SCAN+rVV10": -1.03, "rev-vdW-DF2": -0.85, "RPBE-D3": -1.04, "HSE06-D3": -1.17, "ωB97M-V": -1.17}, {"member": "hydroxylated anatase TiO₂(001), with 4.7 terminal OH per nm²", "note": "0.4 per nm²; hydrogen-bonded; its class is unchecked against measurements; its own record has a doubt", "r²SCAN+rVV10": -1.4, "rev-vdW-DF2": -1.24, "RPBE-D3": -1.37, "HSE06-D3": -1.57}, {"member": "hydroxylated monoclinic ZrO₂(-111), with 4.5 bridging OH per nm²", "note": "0.6 per nm²; O bonded to the surface's Zr at 2.33 Å, hydrogen-bonded, with 1 Ru–O bond much stretched, with 1 Zr–O bond of the slab opened; its class is unchecked against measurements; its own record has a doubt", "r²SCAN+rVV10": -1.92, "rev-vdW-DF2": -1.51, "RPBE-D3": -1.79, "HSE06-D3": -2.27, "ωB97M-V": -2.14}, {"member": "hydroxylated monoclinic HfO₂(-111), with 2.3 terminal OH and 2.3 bridging OH per nm²", "note": "0.6 per nm²; O bonded to the surface's Hf at 2.17 Å, hydrogen-bonded, with 1 Ru–O bond much stretched; its class is unchecked against measurements; its own record has a doubt", "r²SCAN+rVV10": -2.29, "rev-vdW-DF2": -1.68, "RPBE-D3": -1.71, "HSE06-D3": -2.5, "ωB97M-V": -2.6}], "agreement": {"margin": 0.05, "all methods": {"on_each_member's_sign": {"agree": 4, "disagree": 0}, "on_each_pair's_order": {"agree": 5, "disagree": 1}}, "rev-vdW-DF2 against r²SCAN+rVV10": {"on_each_member's_sign": {"agree": 4, "disagree": 0}, "on_each_pair's_order": {"agree": 6, "disagree": 0}, "mean_difference": 0.34, "mean_absolute_difference_as_percent_of_the_mean_size": 20.5, "mean_absolute_difference_in_changes_between_members_as_percent_of_their_mean_size": 36.7}, "RPBE-D3 against r²SCAN+rVV10": {"on_each_member's_sign": {"agree": 4, "disagree": 0}, "on_each_pair's_order": {"agree": 5, "disagree": 1}, "mean_difference": 0.182, "mean_absolute_difference_as_percent_of_the_mean_size": 11.3, "mean_absolute_difference_in_changes_between_members_as_percent_of_their_mean_size": 43.5}, "HSE06-D3 against r²SCAN+rVV10": {"on_each_member's_sign": {"agree": 4, "disagree": 0}, "on_each_pair's_order": {"agree": 6, "disagree": 0}, "mean_difference": -0.218, "mean_absolute_difference_as_percent_of_the_mean_size": 13.1, "mean_absolute_difference_in_changes_between_members_as_percent_of_their_mean_size": 15.6}, "ωB97M-V against r²SCAN+rVV10": {"on_each_member's_sign": {"agree": 3, "disagree": 0}, "on_each_pair's_order": {"agree": 3, "disagree": 0}, "mean_difference": -0.223, "mean_absolute_difference_as_percent_of_the_mean_size": 12.8, "mean_absolute_difference_in_changes_between_members_as_percent_of_their_mean_size": 13.5}}}]}